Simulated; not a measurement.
{"formula": "AgGeTe3", "space_group": "Cc", "property": "band gap", "method": {"name": "HSE06, without phonons or spin–orbit coupling, but for the values that name the coupling", "program": "dft", "known_error": "In our tests on 80 compounds of Cu or Ag, HSE06 missed the measured gap by 0.35 eV on average, and was usually too narrow."}, "notes": ["HSE06's band edges were sought on its k-mesh, at points where the ground state's bands lie at or near their edges, and where its own levels pointed to a narrower gap. So a place that symmetry doesn't fix is usually taken from those bands, and is only rough.", "The change that spin–orbit coupling makes to the gap is from HSE06 made self-consistent with it.", "HSE06's band edges weren't searched for again with the coupling, so its gap with that may really be narrower.", "Coordinates of k are in the reciprocal axes of the conventional cell."], "caution": "The crystal's structure or ground state is in some doubt; see the notes after the results.", "values": {"band_gap_eV": 1.17, "gap_type": "indirect", "valence_top_at": "Γ", "conduction_bottom_at": "near k = (0.32, 1, 0.05)", "least_direct_gap_eV": 1.37, "least_direct_gap_at": "Γ", "band_gap_with_spin_orbit_eV": 0.95, "least_direct_gap_with_spin_orbit_eV": 1.17}, "structure": {"cell": {"a": 7.287, "b": 12.81, "c": 13.409, "beta": 99.98}, "sites": [["Ag", "4a", 0, 0.0179, 0], ["Ag", "4a", 0.1588, 0.1795, 0.2516], ["Ge", "4a", 0.0095, 0.3044, 0.4962], ["Ge", "4a", 0.1515, 0.149, 0.7499], ["Te", "4a", 0.0166, 0.3315, 0.6897], ["Te", "4a", 0.1127, 0.4707, 0.4084], ["Te", "4a", 0.1495, 0.2051, 0.9386], ["Te", "4a", 0.2194, 0.1505, 0.4666], ["Te", "4a", 0.433, 0.4941, 0.6964], ["Te", "4a", 0.4947, 0.1234, 0.7135]], "relaxed_in": "r²SCAN+rVV10", "starting_structure": "a guess, made by putting other elements into another crystal's structure, and relaxing or resizing it with learned potentials"}, "ground_state": {"method": "r²SCAN+rVV10", "program": "dft", "energy_above_hull_meV_per_atom": 3, "band_gap_eV": 0.77, "band_gap_with_spin_orbit_eV": 0.59, "magnetic_order": "none"}, "notes_on_the_results": {"notes": ["The remaining notes are on the crystal's structure and ground state.", "The ground state's band edges weren't searched for again with spin–orbit coupling, so its gap with that may be too wide."]}, "run_times": {"this_property": ["HSE06 single point with band energies (20 atoms, 30 k-points, bands at 8 k-points): 91 s on 32 vCPUs (AMD EPYC).", "HSE06 single point with band energies (20 atoms, 9 k-points, bands at 1 k-point): 31 s on 16 vCPUs (AMD EPYC).", "HSE06 single point (20 atoms, 30 k-points): 50 s on 32 vCPUs (AMD EPYC).", "HSE06+SOC single point with band energies (20 atoms, 9 k-points, bands at 1 k-point): 2.4 min on 32 vCPUs (AMD EPYC).", "Together these used 2.7 vCPU-hours."]}}